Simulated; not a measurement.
{"material": "I-42d ZnSnAs₂(110) on Pm-3m UO₃(110)", "family": "junctions of semiconductors and insulators", "design": {"substrate": "UO3", "film": "ZnSnAs2", "fit": 1}, "method": "One abrupt interface between two stoichiometric slabs in vacuum, at 0 K, with the film strained to the substrate. Indices are on the axes of each space group's standard setting. Each crystal was relaxed beforehand in r²SCAN+rVV10 in VASP. The learned potential PET-MAD ranked its faces and endings, and with D3 chose the arrangement, and but for magnetic metals and some other magnets set the film's thinning and inner displacements and each slab's far face, which DFT holds as they are. r²SCAN+rVV10 in our DFT code (PAW, 480 eV, dipole correction) relaxed up to 6 Å on each side of the interface, and the same atoms of each slab alone, for up to three pairs of endings. The values are those of the pair with the highest work of separation less the cost of its two cuts, which is the potential's less what the bare slabs gain in DFT. Band edges are those of the unstrained bulk crystals in HSE06, plus any spin–orbit shift from r²SCAN in VASP, lined up by the atoms' potentials in each slab's middle, and followed to the interface along any field there.", "check_against_measurements": {"summary": "The valence offsets were compared with published measurements on 103 pairs, whatever face was measured, and the conduction offsets on 40, many of them derived from measured gaps. They were 0.91 and 0.93 eV off (root mean square). Half of the valence offsets were within 0.38 eV, but 19 missed by over 1 eV, and the worst by 3.9 eV. Sorted afterwards, those with a face that is said to be made neutral by a partly filled plane, or with a warning of a field, did no better than predicting no change, and those with a gap of over 6 eV were about 1.2 eV off. The work and the dipole are unchecked. About a fifth of the library was added after this comparison: most of its magnets, ordered alloys and semimetals, every crystal of over 24 atoms, and those with Pr, Nd or a noble gas.", "properties": {"valence offset": {"bar": "missed, with a mean error in a change of 0.92 eV, against a bar of 0.35 and 1.76 for predicting no change", "least_change_taken_as_resolved": "0.95 eV"}, "conduction offset": {"bar": "missed, with a mean error in a change of 0.70 eV, against a bar of 0.35 and 1.42 for predicting no change", "least_change_taken_as_resolved": "0.95 eV"}}}, "known_limit": "Our DFT code often warns that a k-mesh, which is shifted off Γ, lacks the crystal's symmetry. For 107 bulk crystals with that warning, the HSE06 gaps were within 0.1 eV of VASP's. Its effect on the slabs is untested.", "warnings": ["Nothing tests how far the two crystals would react in time, or whether this interface could be grown. Other faces, endings or oxygen contents can give very different values."], "caution": "Some of these results are doubtful; see the notes after them.", "substrate": {"formula": "UO3", "space_group": "Pm-3m", "lattice_lengths_A": [4.131, 4.131, 4.131], "face": "(110)", "cells_in_the_ending": 1, "outer_planes_before_relaxing": "O, UO at 1.5 Å, O₂ at 2.9 Å (the cut goes through a plane of O₂, and leaves it partly filled, with O)", "on_the_relaxed_bare_face": "each element's outermost atom lies at a depth of 0.0 Å for O and 1.3 Å for U", "hse06_gap_eV": 2.34, "r2scan_rvv10_gap_without_spin_orbit_coupling_eV": 1.84, "spin_orbit_coupling_included": true, "bare_ionisation_energy_eV": 7.38, "bare_electron_affinity_eV": 5.04}, "film": {"formula": "ZnSnAs2", "space_group": "I-42d", "lattice_lengths_A": [5.851, 5.851, 11.709], "face": "(110)", "cells_in_the_ending": 1, "outer_planes_before_relaxing": "ZnSnAs₂, ZnSnAs₂ at 2.2 Å", "on_the_relaxed_bare_face": "each element's outermost atom lies at a depth of 0.0 Å for As, 0.7 Å for Sn and 0.8 Å for Zn", "note": "The lattice lengths are the unstrained crystal's, and the bare levels the strained film's.", "hse06_gap_eV": 0.64, "r2scan_rvv10_gap_without_spin_orbit_coupling_eV": 0.35, "spin_orbit_coupling_included": true, "bare_ionisation_energy_eV": 5.12, "bare_electron_affinity_eV": 4.48}, "fit": "1 cell of ZnSnAs₂(110) on 2 of UO₃(110), with [1-11] along [1-11], in 48.3 Å² and 100 atoms; the film is strained by −0.2% and −0.2% in the plane and +0.2% along its normal", "values": {"valence_offset_eV": 1.92, "conduction_offset_eV": 0.23, "work_of_separation_J_per_m2": 1.02, "shortest_distance_across_A": 2.04, "interface_dipole_eV": -0.33, "alignment": "staggered (type II), with the lower conduction edge in UO₃ and the higher valence edge in ZnSnAs₂"}, "standard_errors": {"valence_offset_eV": 0.2, "conduction_offset_eV": 0.2, "interface_dipole_eV": 0.2}, "definitions": {"valence_offset_eV": "The film's valence edge less the substrate's.", "conduction_offset_eV": "The film's conduction edge less the substrate's.", "work_of_separation_J_per_m2": "The energy to part the interface into two relaxed slabs, with the film still strained.", "shortest_distance_across_A": "The shortest distance between an atom of the substrate and one of the film.", "interface_dipole_eV": "How far joining raises the film's levels against the substrate's, from where a common vacuum level puts them.", "standard_errors": "Rough allowances for tied endings, a field in a slab, charge in r²SCAN's bands or a semimetal's gap on the k-mesh. They aren't statistical, and leave out the method's own error."}, "search": ["the learned potential PET-MAD, with D3's dispersion, relaxed 32 placings, and has a work of separation of 1.20 J/m² for this one", "UO₃ ends, before relaxing and in one cell of its face, in O, UO at 1.5 Å, O₂ at 2.9 Å (the cut goes through a plane of O₂, and leaves it partly filled, with O)", "ZnSnAs₂ ends, before relaxing and in one cell of its face, in ZnSnAs₂, ZnSnAs₂ at 2.2 Å"], "other_endings": [], "bonding": "shortest distance across 2.04 Å (Sn–O, the film's atom first); contacts within 1.17 times their covalent radii and 0.7 Å of both atoms' shortest: Sn–O 2.1 per nm² at 2.04 Å, Zn–O 2.1 per nm² at 2.13 Å, As–U 4.1 per nm² at 3.07–3.14 Å", "structure": {"cell_A": [[4.131, 5.841, 0.0], [-4.131, 5.841, 0.0], [0.0, 0.0, 56.0]], "symbols": "O U O O O U O O O U O O O U O O O U O O O U O O O U O O O U O O O U O O O U O O O U O O O U O O O U O O O U O O As Zn Sn As As Zn Sn As As Zn Sn As As Zn Sn As As Zn Sn As As Zn Sn As As Zn Sn As As Zn Sn As As Zn Sn As As Zn Sn As As Zn Sn As", "substrate_atoms": 56, "positions_from_the_learned_potential_A": [[0.01, 1.13, 6.74], [-0.0, 5.92, 8.19], [2.06, 5.7, 8.12], [0.0, 4.76, 9.69], [0.01, 1.82, 9.62], [0.01, 2.99, 11.15], [2.08, 3.08, 11.15], [-0.0, 1.46, 12.59], [-0.0, 4.38, 12.59], [0.0, 0.0, 14.05], [-2.07, 5.84, 14.05], [-0.0, 4.38, 15.51], [0.0, 1.46, 15.51], [0.0, 2.92, 16.97], [-2.07, 8.76, 16.97], [0.0, 1.46, 18.43], [0.0, 4.38, 18.43], [0.0, 0.0, 19.89], [-2.07, 5.84, 19.89], [-0.0, 4.38, 21.35], [0.0, 1.46, 21.35], [-0.01, 2.97, 22.77], [2.06, 3.1, 22.89], [-0.08, 1.66, 24.2], [-0.2, 4.54, 24.58], [-0.01, 0.08, 25.74], [-2.14, 6.22, 25.85], [-0.42, 1.44, 27.12], [0.01, 6.97, 6.74], [-0.0, 0.08, 8.19], [-2.07, 5.7, 8.12], [0.0, 10.6, 9.69], [0.01, 7.66, 9.62], [0.01, 8.83, 11.15], [-2.06, 3.08, 11.15], [0.0, 7.3, 12.59], [0.0, 10.22, 12.59], [0.0, 5.84, 14.05], [2.07, 5.84, 14.05], [0.0, 10.22, 15.51], [-0.0, 7.3, 15.51], [0.0, 8.76, 16.97], [2.07, 8.76, 16.97], [-0.0, 7.3, 18.43], [-0.0, 10.22, 18.43], [0.0, 5.84, 19.89], [2.07, 5.84, 19.89], [0.0, 10.22, 21.35], [-0.0, 7.3, 21.35], [0.01, 8.8, 22.78], [-2.06, 3.04, 22.71], [0.05, 7.47, 24.22], [0.22, 10.35, 24.47], [-0.01, 5.95, 25.79], [2.11, 5.71, 25.62], [0.02, 7.25, 27.14], [1.02, 4.29, 49.21], [-1.04, 3.07, 48.54], [-0.9, 8.92, 48.57], [-2.96, 4.34, 49.26], [3.27, 7.04, 47.02], [-3.05, 5.5, 47.08], [1.07, 5.62, 46.95], [-1.12, 7.04, 46.81], [1.0, 9.99, 44.99], [-0.98, 8.53, 44.85], [-0.97, 2.67, 44.86], [1.19, 4.16, 44.76], [-0.88, 7.07, 42.9], [1.08, 5.59, 42.79], [-3.04, 5.6, 42.8], [3.05, 7.06, 42.7], [0.98, 4.13, 40.82], [-0.99, 2.68, 40.73], [-0.98, 8.52, 40.72], [1.18, 9.99, 40.63], [3.25, 7.07, 38.75], [-3.05, 5.59, 38.65], [1.09, 5.6, 38.66], [-1.08, 7.06, 38.56], [0.98, 9.98, 36.68], [-0.99, 8.52, 36.59], [-0.98, 2.68, 36.58], [1.18, 4.14, 36.48], [-0.88, 7.07, 34.61], [1.08, 5.59, 34.51], [-3.04, 5.6, 34.51], [3.05, 7.06, 34.41], [0.99, 4.15, 32.54], [-0.98, 2.7, 32.47], [-0.98, 8.52, 32.43], [-2.94, 4.16, 32.33], [3.25, 7.05, 30.56], [-3.07, 5.57, 30.29], [1.09, 5.59, 30.32], [-1.1, 7.04, 30.3], [1.02, 10.15, 28.26], [-0.81, 8.58, 28.41], [-0.99, 2.82, 28.5], [1.22, 4.15, 28.15]], "relaxed_positions_A": [[0.01, 1.13, 6.74], [-0.0, 5.92, 8.19], [2.06, 5.7, 8.12], [0.0, 4.76, 9.69], [0.01, 1.82, 9.62], [0.01, 2.99, 11.15], [2.08, 3.08, 11.15], [0.0, 1.46, 12.59], [0.0, 4.38, 12.59], [0.0, 0.0, 14.05], [-2.07, 5.84, 14.05], [0.0, 4.38, 15.51], [0.0, 1.46, 15.51], [0.0, 2.92, 16.97], [-2.07, 8.76, 16.97], [0.0, 1.46, 18.43], [0.0, 4.38, 18.43], [0.0, 0.0, 19.89], [-2.07, 5.84, 19.89], [0.0, 4.38, 21.35], [0.0, 1.46, 21.35], [-0.01, 2.94, 22.82], [2.01, 3.0, 22.92], [-0.11, 1.5, 24.17], [-0.17, 4.42, 24.58], [-0.01, 0.03, 25.72], [-2.19, 6.16, 25.71], [-0.44, 1.42, 27.07], [0.01, 6.97, 6.74], [-0.0, 0.08, 8.19], [-2.07, 5.7, 8.12], [0.0, 10.6, 9.69], [0.01, 7.66, 9.62], [0.01, 8.83, 11.15], [-2.06, 3.08, 11.15], [0.0, 7.3, 12.59], [0.0, 10.22, 12.59], [0.0, 5.84, 14.05], [2.07, 5.84, 14.05], [0.0, 10.22, 15.51], [0.0, 7.3, 15.51], [0.0, 8.76, 16.97], [2.07, 8.76, 16.97], [0.0, 7.3, 18.43], [0.0, 10.22, 18.43], [0.0, 5.84, 19.89], [2.07, 5.84, 19.89], [0.0, 10.22, 21.35], [0.0, 7.3, 21.35], [0.01, 8.77, 22.81], [-2.01, 2.96, 22.72], [0.07, 7.3, 24.19], [0.19, 10.17, 24.34], [0.0, 5.88, 25.78], [2.15, 5.62, 25.59], [0.03, 7.2, 27.07], [0.96, 4.25, 49.17], [-1.1, 3.03, 48.51], [-0.96, 8.88, 48.54], [-3.02, 4.3, 49.23], [3.21, 7.0, 46.99], [-3.11, 5.46, 47.05], [1.02, 5.58, 46.92], [-1.18, 7.0, 46.78], [0.94, 9.95, 44.95], [-1.04, 8.49, 44.81], [-1.03, 2.64, 44.83], [1.13, 4.12, 44.72], [-0.94, 7.03, 42.86], [1.02, 5.55, 42.76], [-3.1, 5.56, 42.77], [2.99, 7.02, 42.67], [0.93, 4.1, 40.79], [-1.04, 2.64, 40.7], [-1.04, 8.48, 40.69], [1.13, 9.95, 40.6], [3.19, 7.03, 38.72], [-3.11, 5.55, 38.62], [1.03, 5.56, 38.62], [-1.14, 7.02, 38.52], [0.93, 9.94, 36.64], [-1.04, 8.48, 36.55], [-1.04, 2.64, 36.55], [1.13, 4.11, 36.45], [-0.94, 7.03, 34.57], [1.02, 5.55, 34.47], [-3.1, 5.56, 34.48], [2.99, 7.02, 34.38], [0.92, 4.11, 32.49], [-1.05, 2.65, 32.44], [-1.04, 8.48, 32.41], [-3.02, 4.12, 32.29], [3.17, 7.0, 30.51], [-3.15, 5.51, 30.25], [1.01, 5.56, 30.3], [-1.18, 7.0, 30.26], [0.94, 10.11, 28.16], [-0.89, 8.57, 28.43], [-1.07, 2.76, 28.47], [1.12, 4.11, 28.12]], "largest_force_eV_per_A": 0.158}, "notes_on_the_results": {"warnings": ["UO₃'s bare levels, and so the dipole, are those of its partly filled plane, and may be far from a real surface's. So may the line-up, where the crystals hardly bond.", "In r²SCAN's narrower gaps the two crystals' bands overlap, so charge that passes between them may make the offsets too small.", "Relaxation hadn't settled in the joined cell (0.16 eV/Å)."]}, "run_times": ["structure search with the learned potential PET-MAD and D3 (100 atoms): 223 s on 16 vCPUs (AMD EPYC).", "r²SCAN+rVV10 potentials and edges of a bulk crystal in our DFT code (4 atoms): 8 s on 16 vCPUs (AMD EPYC).", "HSE06 band edges of a bulk crystal in our DFT code (4 atoms): 14 s on 16 vCPUs (AMD EPYC).", "r²SCAN+rVV10 potentials and edges of a bulk crystal in our DFT code (8 atoms): 6 s on 16 vCPUs (AMD EPYC).", "HSE06 band edges of a bulk crystal in our DFT code (8 atoms): 9 s on 16 vCPUs (AMD EPYC).", "r²SCAN+rVV10 relaxation of a slab in our DFT code, 4 runs (56 to 100 atoms): 1,957 to 6,848 s each on 16 vCPUs (AMD EPYC, Intel Xeon).", "r²SCAN+rVV10 single point of a slab in our DFT code, 2 runs (56 to 100 atoms): 420 to 2,843 s each on 16 vCPUs (Intel Xeon).", "r²SCAN+rVV10 relaxation of a slab in our DFT code (44 atoms): 186 s on 16 vCPUs (Intel Xeon).", "r²SCAN+rVV10 single point of a slab in our DFT code (44 atoms): 77 s on 16 vCPUs (Intel Xeon)."]}